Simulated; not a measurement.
{"property": "how strain changes a point defect's energies", "host": "silicon", "formula": "Si", "defect": "Ir on a site of Si", "symbol": "Ir_Si", "method": "Plane-wave PAW DFT, in a supercell of 256 sites with one k-point away from Γ, Gaussian smearing of 0.01 eV and no symmetry, at 0 K and without vibrations, dispersion or spin–orbit coupling. Each charge starts from its own lowest site, structure and spin, which a search of many sites, rebonded shapes and random moves had found in r²SCAN and HSE06, without strain. Other low shapes or spins were tried again here, and any that came lower was taken. HSE06 relaxed the atoms to 0.005 eV/Å without strain, and to 0.01 at each strain of the series. DD-r²SCAN and r²SCAN each moved the atoms again, without strain. Each method has its own lattice and elastic constants, and its cutoff's middle is 390 eV in HSE06, 570 eV in DD-r²SCAN and 570 eV in r²SCAN. DD-r²SCAN is a dielectric-dependent global hybrid on r²SCAN, whose 8.5% of exact exchange is the inverse of r²SCAN's optical permittivity. G₀W₀ gives only the slope of the host's gap, on r²SCAN's orbitals and lattice and among 6×6×6 k-points, and warned that its gap or screening isn't converged. Each relaxed cell was searched for lower electronic states, with an open shell's net spin held. A strained one starts from the unstrained structure and magnetic order, so another form may come lower under strain. Dipoles come from the stress less the perfect supercell's, averaged over the defect's own symmetry. Charged formation energies have Kumagai and Oba's correction, with r²SCAN's static permittivity and its slope in the strain. Their dipoles take the band edge's own slope, in place of the program's estimated offset.", "known_error": "Against measurements, and as a share of their mean size, HSE06 missed the volumes of 12 dopants in Si, Ge, GaAs and diamond by 20% on average, the pressure shifts of 16 levels in Si, Ge, GaAs and InP by 19%, and the traceless dipoles of 6 defects in Si and diamond by 26%, with every clear sign right. Most of those levels' shifts are largely the band's own. No other host was checked, and so no oxide or nitride.", "definitions": "Strain and stress are positive in tension. The conventional cell's a lies along x and its b in the plane of x and y, and tensors are listed as xx, yy, zz, yz, xz and xy. The elastic dipole is minus the formation energy's slope in the strain, with the atoms' chemical potentials fixed. The relaxation volume is that energy's slope in the pressure, where 1 Å³ is 6.24 meV/GPa. It's the crystal's change of volume at a fixed number of sites. An atom's listed neighbours are only its nearest, and may leave out bonds that are over about a tenth longer. A charged defect's values depend on where its electrons go, and have the Fermi level tied to the valence band's top unless they name the conduction band. Where a strain splits either edge, dipoles and slopes take its mean, while the series takes the highest valence state and the lowest conduction one. Under biaxial strain the crystal is a film on the named plane with a free face, and under uniaxial stress a bar along the named direction with free sides, both by linear elasticity. Slopes are for the printed orientation under each equivalent plane or direction. The series takes at each sign the one that lowers the energy most, as if the defect could turn. Each charge is oriented and turned by itself, so the difference of two charges' printed slopes needn't be a level's.", "notes": ["At the charge -1: Another spin lay close in the search, so the spin is uncertain.", "At a biaxial strain of +1% in HSE06, the charge 0 may have changed its form, as its energy is 24 meV lower than the stresses account for.", "At a uniaxial strain of +1% in HSE06, the charge 0 may have changed its form, as its energy is 21 meV lower than the stresses account for.", "In HSE06 a first series tipped the charge -1 into a form that is 0.01 eV lower even without strain, and all its values are for that form."], "host_crystal": {"space_group": "Fd-3m", "gap_under_pressure_meV_per_GPa": {"G₀W₀": -15.4}}, "states": [{"charge": 1, "net_spin_μB": 0}, {"charge": 0, "net_spin_μB": 1}, {"charge": -1, "net_spin_μB": 0}], "levels": [{"transition": "(+1/0)"}, {"transition": "(0/-1)", "notes": ["In r²SCAN it lies outside the gap."]}], "agreement_of_the_methods": "Each of the defect's volumes and slopes has 3 methods. Of the 18 that aren't close to zero, they agree on every sign, and their range is a median 7% of the largest size. They agree on the order of the charges' volumes.", "run_times": ["HSE06 relaxation and search for lower states of the perfect supercell, in the DFT code (256 atoms): 30 s on one H200.", "HSE06 relaxation and search for lower states, in the DFT code, 5 runs (256 atoms): 39 to 52 s each on one H200.", "HSE06 relaxations and searches for lower states under strain of the perfect supercell, in the DFT code, 3 runs (256 atoms): 59 to 105 s each on one H100.", "HSE06 relaxations and searches for lower states under strain of the perfect supercell, in the DFT code, 2 runs (256 atoms): 61 to 65 s each on one H200.", "HSE06 relaxations and searches for lower states under strain, in the DFT code, 4 runs (256 atoms): 250 to 347 s each on one H200.", "r²SCAN relaxation and search for lower states of the perfect supercell, in the DFT code (256 atoms): 229 s on 16 vCPUs (AMD EPYC).", "r²SCAN relaxation, in the DFT code (256 atoms): 273 s on 8 vCPUs (Intel Xeon).", "r²SCAN relaxation, in the DFT code (256 atoms): 170 s on 16 vCPUs (AMD EPYC).", "HSE06 relaxation, in the DFT code, 2 runs (256 atoms): 17 to 20 s each on one H200.", "DD-r²SCAN relaxation and search for lower states of the perfect supercell, in the DFT code (256 atoms): 62 s on one H200.", "DD-r²SCAN relaxation and search for lower states, in the DFT code, 3 runs (256 atoms): 66 to 79 s each on one H200.", "r²SCAN relaxation and search for lower states, in the DFT code, 3 runs (256 atoms): 221 to 398 s each on 16 vCPUs (AMD EPYC)."]}